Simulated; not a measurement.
{"film": "amorphous In–Zn oxide (In:Zn = 1:3)", "defect": "one H in an oxygen vacancy", "series": "Single H atoms in oxygen vacancies in amorphous In–Zn oxide (In:Zn = 1:3), from site to site", "method": "Plane-wave PAW DFT in our DFT code, at the one k-point (¼, ¼, ¼) and at the film's own fixed lattice. r²SCAN found the structures, with the middle of a smooth cutoff at 330 eV in the searches and then at 540 eV. HSE06, DD-PBE0 and HISS are single points at those structures, at 510 eV. DD-PBE0 has 1/ε∞ = 0.252 of exact exchange, by the film's calculated ε∞, and HISS is a double range-separated hybrid. An even number of electrons was relaxed without spin, and then tested for a lower magnetic state in r²SCAN, but in the hybrids only at saddles with a narrow gap. \"HSE06, relaxed\" is no single point, but has each structure converged again in HSE06. At each charge DFT relaxed starting structures about the site, and for a full shell that stayed there a learned potential proposed more. The lowest form at the site was taken, which needn't be the lowest in the cell. Where hops were searched, it then settled, step by step, into any lower minimum that it reaches with its electrons kept, either over less than 0.2 eV or, if that minimum is no hop away, by a way no higher than its lowest hop. Values are for the settled form unless they say otherwise. Only forms with the H on metal were searched, and a hydroxyl beside trapped electrons may lie lower. Further electrons count as the defect's if a metal within 4.2 Å of the H has a good share of them, so their trap may be a new bond beside it. Some starts at −1 moved metals or an O by 1 to 3 Å to make room for one, and how fast such a form arises is unknown. The learned potential followed up only the first round of those starts, and only where that gave a new or lower form. A hop moves an O or H by over 1.5 Å to another site, or changes what an H is bonded to. It keeps any trapped electrons at every minimum and saddle on its way, and in r²SCAN has a barrier back of at least 0.15 eV. Its barrier is r²SCAN's highest saddle over the start, with no zero-point energy or correction for images. Where it has several, those within 0.1 eV of that one were tested too, and some lower ones, as where its prefactor is large. Its rate adds the waiting time over any of them that lengthens the wait by a quarter or more in some method. An untested one may still be the slowest. A rate is along that one way, and counts no time in any minimum but the start. A hop's end may fall further. A single hop may be undone, so these aren't the activation energies of diffusion. Climbing-image nudged elastic bands (NEBs) ran towards the likeliest neighbouring minima. A saddle was sought at each hump, and any that converged was relaxed down both sides, until saddles, or NEBs with no hump, joined the two ends, or a few rounds had run. The lowest hops found are given, with each sort of end in turn. Rates are from harmonic transition-state theory with quantum modes and no thermal expansion, times Skodje and Truhlar's tunnelling factor for a parabolic barrier. A prefactor is one saddle's rate divided by exp(−barrier/kT), so it includes the zero-point energy, which the barrier leaves out. Every method's rate has r²SCAN's prefactor, in which any other mode within 15 cm⁻¹ of zero counts as 15. The modes are the whole cell's, at the lower cutoff. Structures and charges are r²SCAN's. In, Ga and Zn count as bonded to O within 2.65, 2.35 and 2.5 Å, and to H within 2.45, 2.2 and 2.25. A bond to O is broken or made if it passes that by 0.15 Å on both sides. Coordinates are in Å from the O, the vacant site, the H or the middle of two H.", "film's_making": "The film is modelled by 7 cubic, periodic and stoichiometric cells of 153 atoms, with no surface and no hydrogen of their own. A learned potential cooled each from a melt, at 30 K/ps from 1,900 to 700 K, at no pressure. Most compositions were cooled more slowly, but those like this one then tend to crystallise. 3 more of this film's cells were dropped for beginning to crystallise. r²SCAN relaxed the cells to zero pressure, though a cube keeps a shear stress of about 1 GPa, and aged them: it put a vacancy (neutral, and +2) or a proton at each O, or a hydride beside each metal atom, relaxed, undid that and relaxed again, and kept any form that was over 0.04 eV lower with no O–O or metal–metal bond. A wider search can still find lower ones. A sputtered or ALD film isn't made so, and its structure may differ.", "known_errors": "At 34 sites r²SCAN's search was repeated with twice the effort and another seed. Of their 50 lowest barriers, 37 stayed within 0.05 eV. The rest moved by a median of 24%, and three several-fold, mostly as the defect began in another form. At the full cutoff and with opposite finite differences, 12 hops' r²SCAN prefactors moved by 0.08 of a decade (root mean square; 20%), but the harmonic approximation itself wasn't tested. Converged again in cells eight times as large, in r²SCAN at the lower cutoff, 61 barriers moved by 0.10 eV (root mean square; 12% of their mean), and most where the defect rearranges the film widely. Nine more had saddles whose filled level lay over r²SCAN's conduction edge or within 0.3 eV of it, and at least four of those ionised. Even with their electrons kept at the defect, the nine fell by 25% on average (17% in HSE06 at those structures), and two by over 75%. At the same structures, 31 r²SCAN barriers differed in VASP by 0.05 eV (root mean square; 6%). Against the RPA at the same structures, 36 barriers of defects with H were on average 12% lower in r²SCAN, and 7 to 8% in HSE06 and DD-PBE0, while HISS's scattered by 12%. For 24 of bare vacancies, the root mean square difference was 5% in HSE06 and DD-PBE0, 10% in r²SCAN and 14% in HISS.", "lab_check": "We found no measured barrier or rate that is known to be this defect's, so these values are unchecked. Models of films' anneals and transistors' drift that were built on like calculations have missed their tests against measurements.", "cell": {"atoms": "In18 Zn54 O81", "side_Å": 12.27, "film's_density_g/cm³": 6.03}, "site": "cell 2, site 130 (InZn3), an O that was chosen at random, apart from its cell's others", "charges": [{"charge": "+1", "start": {"vacant_O_site_in_the_perfect_film": {"its_metals_(and_how_many_O_each_has)": "Zn at 1.95 Å (5 O), Zn at 2.00 Å (5 O), Zn at 2.03 Å (4 O), In at 2.05 Å (5 O)", "Bader_charge_e": -1.26, "electron's_potential_energy_over_the_mean_at_O_eV": -0.43}, "hydrogen_is": "H on metal", "hydrogen": [{"nearest_O_Å": 2.744, "its_metals": "Zn at 1.78 Å (3 O), In at 1.90 Å (4 O)", "Bader_charge_e": -0.45}]}, "search": "62 relaxations at neighbouring places, 40 NEBs and 44 saddles", "hops": [{"hop": "from H on metal to a hydroxyl", "saddles_on_the_way": 1, "H_moves_Å": [2.05], "film's_change": {"furthest_move": "O by 0.81 Å", "move_over_0.5_Å": "1 O and 2 Zn", "bonds_broken": "1 In–O and 3 Zn–O", "bonds_made": "1 Zn–O"}, "saddle": {"its_unstable_mode_moves_most": "H", "hydrogen": [{"nearest_O_Å": 1.492, "its_metals": "In at 2.01 Å (3 O), Zn at 2.07 Å (3 O)", "Bader_charge_e": -0.07}], "atoms_within_3.5_Å_of_the_moving_H_xyz": "H 0.00 0.00 0.00; O -0.50 1.10 0.88; In 1.36 -0.71 -1.30; Zn 0.09 -1.40 1.52; In -0.51 2.42 -0.75; Zn -2.07 -1.08 -1.26; O -2.38 -0.93 0.96; Zn 0.60 1.49 2.52; Zn -2.29 1.03 1.72; O 2.11 -1.37 1.75; O 2.91 0.66 -0.75; O 0.39 1.78 -2.56; O -0.07 -0.32 3.23; Zn 3.06 0.30 1.22; O -0.27 -3.30 0.94; O 1.44 3.16 -0.26", "imaginary_wavenumber_cm⁻¹": 1158}, "end": {"hydrogen_is": "a hydroxyl", "hydrogen": [{"nearest_O_Å": 0.976, "next_O_Å": 2.28, "between_those_O_Å": 2.79, "nearest_O's_metals": "Zn at 2.01 Å (5 O), Zn at 2.07 Å (4 O), In at 2.15 Å (5 O)", "Bader_charge_e": 0.53}], "trapped_electrons": {"of_the_highest_filled_level": "In with 3 O has 20% (and gains 0.84 e), Zn with 4 O has 6% (and gains 0.13 e), Zn with 3 O has 5% (and gains 0.18 e)", "closest_of_those_metals": "In–Zn at 3.08 Å, against 3.39 in the perfect film"}}, "end_over_the_start_eV": {"r²SCAN": 0.04, "HSE06": -0.04, "DD-PBE0": -0.03, "HISS": 0.16, "HSE06, relaxed": -0.05}, "barrier_eV": {"r²SCAN": 1.01, "HSE06": 1.08, "DD-PBE0": 1.09, "HISS": 1.35, "HSE06, relaxed": 1.07}, "barrier's_range_across_methods": {"eV": 0.34, "percent_of_their_mean": 31}, "repeats": [{"method": "Exact exchange with RPA correlation in our DFT code, on r²SCAN's orbitals, with a screening cutoff of 200 eV and at the same k-point and structures. The program warns of so coarse a mesh, but in one InGaZnO₄ cell a 2×2×2 one moved a level and two barriers by under 0.01 eV (about 1% of a barrier).", "barrier_eV": 1.13}], "zero-point_change_eV": -0.11, "rates": {"100 °C": {"prefactor_THz": 3100.0, "log10_of_the_rate_per_second": {"r²SCAN": 1.8, "HSE06": 1.0, "DD-PBE0": 0.8, "HISS": -2.8, "HSE06, relaxed": 1.0}, "range_in_decades": 4.6, "H's_rate_over_D's": 3.0}, "250 °C": {"prefactor_THz": 1100.0, "log10_of_the_rate_per_second": {"r²SCAN": 5.3, "HSE06": 4.7, "DD-PBE0": 4.6, "HISS": 2.0, "HSE06, relaxed": 4.7}, "range_in_decades": 3.3, "H's_rate_over_D's": 2.0}, "400 °C": {"prefactor_THz": 760.0, "log10_of_the_rate_per_second": {"r²SCAN": 7.3, "HSE06": 6.8, "DD-PBE0": 6.7, "HISS": 4.7, "HSE06, relaxed": 6.8}, "range_in_decades": 2.6, "H's_rate_over_D's": 1.7}}}, {"hop": "from H on metal to a hydroxyl", "saddles_on_the_way": 1, "H_moves_Å": [2.8], "film's_change": {"furthest_move": "O by 0.68 Å", "move_over_0.5_Å": "1 O and 1 Zn", "bonds_broken": "1 In–O and 1 Zn–O", "bonds_made": "1 In–O"}, "saddle": {"its_unstable_mode_moves_most": "H", "hydrogen": [{"nearest_O_Å": 1.487, "its_metals": "Zn at 1.88 Å (4 O), In at 1.97 Å (3 O)", "Bader_charge_e": -0.08}], "atoms_within_3.5_Å_of_the_moving_H_xyz": "H 0.00 0.00 0.00; O -0.76 -0.05 -1.28; Zn -1.57 -0.42 0.95; In 1.90 -0.03 0.53; In 0.73 1.11 -2.41; Zn -0.76 -2.39 -1.15; O 0.93 2.51 -0.67; O 1.13 -2.35 -0.91; O 2.46 0.11 -1.52; O -1.76 -2.34 0.64; O -3.13 0.63 0.40; Zn 1.17 -2.79 1.13; In 0.04 3.00 1.20; Zn -2.47 -0.53 -2.09; O 0.12 1.80 2.92; Zn 0.48 -0.36 3.40; O -1.75 -0.16 3.01", "imaginary_wavenumber_cm⁻¹": 1188}, "end": {"hydrogen_is": "a hydroxyl", "hydrogen": [{"nearest_O_Å": 0.968, "next_O_Å": 2.29, "between_those_O_Å": 2.78, "nearest_O's_metals": "Zn at 1.96 Å (4 O), In at 2.20 Å (6 O)", "Bader_charge_e": 0.57}], "trapped_electrons": {"of_the_highest_filled_level": "In with 3 O has 19% (and gains 0.74 e), Zn with 3 O has 11% (and gains 0.26 e), Zn with 5 O has 6% (and gains 0.12 e)", "closest_of_those_metals": "Zn–Zn at 2.90 Å, against 3.25 in the perfect film"}}, "end_over_the_start_eV": {"r²SCAN": -0.34, "HSE06": -0.38, "DD-PBE0": -0.38, "HISS": -0.15, "HSE06, relaxed": -0.38}, "barrier_eV": {"r²SCAN": 1.13, "HSE06": 1.25, "DD-PBE0": 1.26, "HISS": 1.59, "HSE06, relaxed": 1.26}, "barrier's_range_across_methods": {"eV": 0.46, "percent_of_their_mean": 36}, "zero-point_change_eV": -0.13, "rates": {"100 °C": {"prefactor_THz": 6200.0, "log10_of_the_rate_per_second": {"r²SCAN": 0.5, "HSE06": -1.1, "DD-PBE0": -1.3, "HISS": -5.7, "HSE06, relaxed": -1.2}, "range_in_decades": 6.3, "H's_rate_over_D's": 3.1}, "250 °C": {"prefactor_THz": 2100.0, "log10_of_the_rate_per_second": {"r²SCAN": 4.4, "HSE06": 3.3, "DD-PBE0": 3.1, "HISS": 0.0, "HSE06, relaxed": 3.2}, "range_in_decades": 4.5, "H's_rate_over_D's": 2.0}, "400 °C": {"prefactor_THz": 1400.0, "log10_of_the_rate_per_second": {"r²SCAN": 6.7, "HSE06": 5.8, "DD-PBE0": 5.7, "HISS": 3.2, "HSE06, relaxed": 5.7}, "range_in_decades": 3.5, "H's_rate_over_D's": 1.7}}, "notes": ["Its prefactor is unusually large, as the modes are much softer at the saddle. The harmonic rate may be too high."]}, {"hop": "from H on metal to a hydroxyl", "saddles_on_the_way": 1, "H_moves_Å": [3.07], "film's_change": {"furthest_move": "O by 1.00 Å", "move_over_0.5_Å": "1 O and 1 Zn", "bonds_broken": "1 In–O and 2 Zn–O"}, "saddle": {"its_unstable_mode_moves_most": "H", "hydrogen": [{"nearest_O_Å": 1.635, "its_metals": "Zn at 1.71 Å (3 O), In at 1.95 Å (3 O)", "Bader_charge_e": -0.15}], "atoms_within_3.5_Å_of_the_moving_H_xyz": "H 0.00 0.00 0.00; O 1.21 -0.29 1.06; Zn -1.59 0.36 0.52; In 0.37 0.26 -1.89; Zn 2.02 1.47 0.61; O 1.31 -1.63 -1.62; Zn 1.92 -1.96 0.23; O -1.51 -2.32 0.28; O 1.75 1.78 -1.34; O -1.22 0.86 2.50; Zn -0.52 -2.50 -1.41; O -1.82 2.40 0.38; In 0.48 -0.22 3.12; Zn -0.58 2.72 1.88", "imaginary_wavenumber_cm⁻¹": 894}, "end": {"hydrogen_is": "a hydroxyl", "hydrogen": [{"nearest_O_Å": 0.97, "next_O_Å": 2.6, "between_those_O_Å": 3.06, "nearest_O's_metals": "Zn at 2.05 Å (4 O), Zn at 2.08 Å (4 O), In at 2.63 Å (6 O)", "Bader_charge_e": 0.51}], "trapped_electrons": {"of_the_highest_filled_level": "In with 3 O has 15% (and gains 0.71 e), Zn with 3 O has 11% (and gains 0.38 e)", "closest_of_those_metals": "In–Zn at 2.85 Å, against 3.39 in the perfect film"}}, "end_over_the_start_eV": {"r²SCAN": -0.34, "HSE06": -0.43, "DD-PBE0": -0.43, "HISS": -0.37, "HSE06, relaxed": -0.44}, "barrier_eV": {"r²SCAN": 1.19, "HSE06": 1.3, "DD-PBE0": 1.31, "HISS": 1.42, "HSE06, relaxed": 1.3}, "barrier's_range_across_methods": {"eV": 0.23, "percent_of_their_mean": 18}, "zero-point_change_eV": -0.01, "rates": {"100 °C": {"prefactor_THz": 7.8, "log10_of_the_rate_per_second": {"r²SCAN": -3.1, "HSE06": -4.7, "DD-PBE0": -4.8, "HISS": -6.3, "HSE06, relaxed": -4.7}, "range_in_decades": 3.1, "H's_rate_over_D's": 1.9}, "250 °C": {"prefactor_THz": 5.9, "log10_of_the_rate_per_second": {"r²SCAN": 1.4, "HSE06": 0.2, "DD-PBE0": 0.1, "HISS": -0.9, "HSE06, relaxed": 0.2}, "range_in_decades": 2.2, "H's_rate_over_D's": 1.6}, "400 °C": {"prefactor_THz": 5.4, "log10_of_the_rate_per_second": {"r²SCAN": 3.9, "HSE06": 3.0, "DD-PBE0": 2.9, "HISS": 2.1, "HSE06, relaxed": 3.0}, "range_in_decades": 1.7, "H's_rate_over_D's": 1.5}}}]}], "note_on_the_runs": "A run of rough relaxations has up to four, with the time of all and the steps of the longest.", "run_times": ["rough r²SCAN relaxations of a search, in our DFT code, 19 runs (153 atoms): 245 to 597 s each on 8 vCPUs (AMD EPYC).", "rough r²SCAN bands, with their saddles and descents, in our DFT code, 40 runs (153 atoms): 97 to 1,682 s each on 8 vCPUs (AMD EPYC, Intel Xeon).", "r²SCAN saddle search and single point, in our DFT code, 3 runs (153 atoms): 284 to 359 s each on 8 vCPUs (AMD EPYC, Intel Xeon).", "single points in HSE06, DD-PBE0, HISS, with the search for lower states, in our DFT code, 6 runs (153 atoms): 32 to 41 s each on one H200.", "HSE06 saddle search and single point, in our DFT code, 3 runs (153 atoms): 20 to 25 s each on one H200.", "r²SCAN relaxation and single point, in our DFT code, 3 runs (153 atoms): 195 to 231 s each on 8 vCPUs (AMD EPYC).", "HSE06 relaxation and single point, in our DFT code, 3 runs (153 atoms): 18 to 22 s each on one H200.", "the whole cell's rough r²SCAN force constants, by finite differences, in our DFT code, 4 runs (153 atoms): 126 to 138 s each on one H200.", "single point with r²SCAN, then the RPA, in our DFT code, 2 runs (153 atoms): 65 to 68 s each on one H200."]}